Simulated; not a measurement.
{"material": "amorphous As₁₃Sb₁₀Se₇₇", "family": "chalcogenide glasses", "design": {"Ge": 0, "As": 13, "Sb": 10, "Si": 0, "Ga": 0, "chalcogens": {"Se": 100}}, "nominal_atomic_percent": {"As": 13, "Sb": 10, "Se": 77.0}, "method": "One small cell of this glass. Two learned potentials were used, both NEPs fitted to r²SCAN-D3. The second is the first, fitted further with 1,739 structures of Sb with S, Se or Te. The second quenched this cell from the melt, at the density of its own larger glasses. The first's quench, which is also among the runs, only gave the glass's own record its density. r²SCAN-D3 in the DFT code relaxed the atoms without spin, with the volume held, and HSE06 was run on the result. A gap lies between a cell's highest filled and lowest empty levels at Γ. The gap without tail states leaves about four orbitals per hundred atoms out of each band. The formation energy is from the elements' crystals, with no correction. The quench is many orders of magnitude faster than any real melt's, and the glass has no hydrogen or pores, so a deposited film may be denser or lighter. This composition may crystallise or unmix when it is really melted. The potentials' structures are approximate, which can leave the gaps a little too narrow, and the second's haven't been compared with measurements. No glass with Sb and without Ge was compared with measurements.", "check_against_measurements": "None of these values has been checked against measurements.", "atoms_in_the_cell": {"As": 10, "Sb": 8, "Se": 60}, "shows_crystalline_order": false, "formation_energy_ev_per_atom": -0.009, "r2scan_gap_ev": null, "r2scan_gap_without_tail_states_ev": 1.513, "hse06_gap_ev": null, "hse06_gap_without_tail_states_ev": 2.022, "relaxation": {"converged": true, "largest_force_left_ev_per_angstrom": 0.033}, "structure_from_the_learned_potential": {"cubic_cell_side_angstrom": 13.402, "positions_angstrom": {"As": [[5.989, 3.436, 7.199], [3.126, 0.113, 9.014], [9.99, 1.288, 2.952], [2.832, 10.355, 5.653], [4.829, 6.914, 1.856], [4.983, 12.021, 8.097], [0.429, 10.934, 1.932], [9.583, 8.493, 5.838], [11.035, 6.262, 10.825], [3.331, 4.803, 1.924]], "Sb": [[8.115, 0.708, 7.8], [11.95, 2.867, 11.041], [5.79, 13.204, 11.98], [12.556, 10.794, 5.243], [4.509, 8.811, 12.271], [2.23, 2.172, 12.777], [9.158, 4.424, 4.236], [7.049, 8.121, 8.39]], "Se": [[12.948, 13.277, 12.941], [5.606, 2.002, 0.388], [3.397, 1.426, 2.716], [9.714, 1.406, 0.5], [1.152, 11.762, 6.6], [8.909, 6.669, 7.269], [3.412, 8.744, 1.252], [2.684, 4.735, 13.047], [10.558, 13.11, 9.908], [6.969, 3.142, 12.271], [1.693, 6.168, 4.879], [12.615, 12.497, 3.302], [11.943, 9.809, 0.82], [2.14, 12.009, 10.654], [11.486, 4.613, 9.148], [11.299, 3.279, 3.263], [1.038, 3.635, 7.309], [1.504, 1.933, 4.039], [7.459, 9.045, 4.849], [7.88, 2.285, 3.467], [2.628, 2.458, 6.047], [3.294, 12.158, 12.677], [8.139, 8.248, 10.757], [7.979, 11.375, 4.959], [5.754, 6.642, 13.083], [10.763, 12.724, 0.175], [11.262, 9.682, 8.879], [3.832, 6.325, 7.575], [5.493, 6.132, 9.234], [3.402, 12.438, 2.701], [4.515, 1.533, 10.284], [6.212, 11.363, 9.995], [13.248, 5.035, 5.836], [4.012, 9.874, 7.768], [5.924, 1.161, 6.403], [1.086, 2.876, 10.547], [5.144, 6.724, 5.67], [8.608, 5.964, 11.037], [0.577, 9.267, 3.654], [11.754, 1.385, 6.979], [9.801, 7.409, 2.088], [11.059, 6.96, 4.01], [13.142, 8.016, 13.334], [2.491, 7.617, 10.972], [12.553, 13.305, 8.641], [8.362, 10.735, 1.45], [4.312, 12.094, 4.847], [10.756, 10.913, 10.765], [8.349, 5.576, 1.995], [5.848, 4.552, 5.003], [8.361, 3.315, 7.659], [7.986, 1.354, 11.156], [1.236, 5.793, 2.613], [7.285, 12.235, 2.872], [9.999, 0.197, 5.986], [0.794, 9.108, 11.506], [11.741, 4.893, 12.661], [9.398, 10.331, 7.573], [7.121, 10.703, 12.891], [13.387, 1.845, 0.777]]}}, "structure_relaxed_by_dft": {"cubic_cell_side_angstrom": 13.402, "positions_angstrom": {"As": [[6.014, 3.19, 7.24], [3.614, 0.081, 8.73], [9.879, 1.029, 3.383], [2.91, 10.02, 5.997], [4.532, 7.249, 1.811], [5.371, 11.733, 8.099], [0.465, 11.1, 1.768], [9.768, 8.092, 5.887], [11.128, 6.248, 10.516], [3.291, 5.065, 2.368]], "Sb": [[8.145, 0.485, 7.65], [12.637, 3.057, 11.19], [5.23, 12.539, 11.971], [12.829, 10.895, 5.132], [4.022, 8.083, 11.755], [2.595, 2.564, 12.882], [8.972, 4.315, 4.216], [7.159, 8.117, 8.47]], "Se": [[12.944, 0.032, 13.098], [6.254, 0.646, 0.454], [3.559, 1.183, 3.196], [10.042, 2.436, 0.055], [1.481, 11.884, 6.475], [8.964, 6.463, 7.441], [2.825, 8.52, 0.713], [2.112, 4.993, 0.307], [10.592, 0.567, 9.698], [6.502, 2.743, 12.887], [1.425, 6.649, 5.384], [12.688, 12.63, 3.21], [11.876, 10.231, 0.604], [1.985, 12.206, 10.046], [11.401, 4.242, 9.158], [11.215, 2.982, 3.595], [0.607, 3.553, 7.334], [1.624, 2.093, 4.102], [7.746, 8.706, 4.754], [7.766, 2.085, 3.398], [2.484, 3.235, 6.045], [2.623, 12.385, 12.308], [8.208, 8.32, 10.843], [9.038, 10.65, 4.098], [5.508, 6.442, 13.157], [10.598, 0.177, 0.285], [10.897, 10.414, 8.766], [3.89, 6.17, 7.741], [5.452, 6.131, 9.54], [3.441, 12.212, 3.08], [4.831, 1.278, 10.308], [6.676, 11.366, 10.053], [13.111, 5.765, 6.601], [4.031, 9.749, 8.114], [5.869, 1.014, 6.301], [1.79, 3.22, 10.541], [5.22, 6.521, 5.873], [8.825, 6.109, 11.284], [0.709, 9.385, 3.475], [11.861, 1.611, 6.429], [9.774, 7.188, 2.068], [10.923, 6.695, 4.021], [12.672, 8.261, 13.102], [1.815, 6.995, 10.724], [12.591, 0.514, 8.376], [7.972, 10.545, 0.398], [4.707, 11.104, 4.703], [10.698, 11.774, 10.622], [8.378, 5.248, 1.874], [5.829, 4.324, 5.08], [8.379, 3.065, 7.783], [8.52, 2.59, 11.663], [1.151, 5.855, 3.134], [7.902, 11.771, 2.455], [10.157, 13.374, 5.837], [0.617, 8.935, 11.139], [12.115, 5.238, 12.472], [8.767, 10.489, 7.801], [5.66, 10.419, 0.227], [0.235, 2.133, 0.613]]}}, "notes_on_the_results": {"why_null": "Values of r2scan_gap_ev and hse06_gap_ev that aren't known to be sound are left out."}, "run_times": ["the first learned potential's quench at 0.5 K/ps in LAMMPS, 4 melts to a run, 4 runs (400 atoms): 5,367 to 6,836 s each on 4 vCPUs (AMD EPYC).", "the second learned potential's quench at 0.5 K/ps in LAMMPS, 16 melts to a run: 6,352 s on 16 vCPUs (AMD EPYC).", "the second learned potential's quench of small cells in LAMMPS, 6 cells to a run: 90 s on 8 vCPUs (Intel Xeon).", "r²SCAN-D3 relaxation of the atoms in the DFT code, 6 cells to a run: 436 s on 16 vCPUs (AMD EPYC).", "HSE06 single point, 6 cells to a run: 143 s on 16 vCPUs (AMD EPYC).", "r²SCAN-D3 single point, 6 cells to a run: 176 s on 16 vCPUs (Intel Xeon)."]}